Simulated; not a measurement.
{"material": "Pnma BaCO₃(001) on P6₃mc ZnO(10-10)", "family": "junctions of semiconductors and insulators", "design": {"substrate": "ZnO", "film": "BaCO3", "fit": 1}, "method": "One abrupt interface between two stoichiometric slabs in vacuum, at 0 K, with the film strained to the substrate. Indices are on the axes of each space group's standard setting. Each crystal was relaxed beforehand in r²SCAN+rVV10 in VASP. The learned potential PET-MAD ranked its faces and endings, and with D3 chose the arrangement, and but for magnetic metals and some other magnets set the film's thinning and inner displacements and each slab's far face, which DFT holds as they are. r²SCAN+rVV10 in our DFT code (PAW, 480 eV, dipole correction) relaxed up to 6 Å on each side of the interface, and the same atoms of each slab alone, for up to three pairs of endings. The values are those of the pair with the highest work of separation less the cost of its two cuts, which is the potential's less what the bare slabs gain in DFT. Band edges are those of the unstrained bulk crystals in HSE06, plus any spin–orbit shift from r²SCAN in VASP, lined up by the atoms' potentials in each slab's middle, and followed to the interface along any field there.", "check_against_measurements": {"summary": "The valence offsets were compared with published measurements on 103 pairs, whatever face was measured, and the conduction offsets on 40, many of them derived from measured gaps. They were 0.91 and 0.93 eV off (root mean square). Half of the valence offsets were within 0.38 eV, but 19 missed by over 1 eV, and the worst by 3.9 eV. Sorted afterwards, those with a face that is said to be made neutral by a partly filled plane, or with a warning of a field, did no better than predicting no change, and those with a gap of over 6 eV were about 1.2 eV off. The work and the dipole are unchecked. About a fifth of the library was added after this comparison: most of its magnets, ordered alloys and semimetals, every crystal of over 24 atoms, and those with Pr, Nd or a noble gas.", "properties": {"valence offset": {"bar": "missed, with a mean error in a change of 0.92 eV, against a bar of 0.35 and 1.76 for predicting no change", "least_change_taken_as_resolved": "0.95 eV"}, "conduction offset": {"bar": "missed, with a mean error in a change of 0.70 eV, against a bar of 0.35 and 1.42 for predicting no change", "least_change_taken_as_resolved": "0.95 eV"}}}, "warnings": ["Nothing tests how far the two crystals would react in time, or whether this interface could be grown. Other faces, endings or oxygen contents can give very different values."], "substrate": {"formula": "ZnO", "space_group": "P6_3mc", "lattice_lengths_A": [3.232, 3.232, 5.202], "face": "(10-10)", "cells_in_the_ending": 1, "outer_planes_before_relaxing": "ZnO, ZnO at 0.9 Å, ZnO at 2.8 Å", "on_the_relaxed_bare_face": "each element's outermost atom lies at a depth of 0.0 Å for O and 0.3 Å for Zn", "hse06_gap_eV": 2.52, "r2scan_rvv10_gap_without_spin_orbit_coupling_eV": 1.19, "spin_orbit_coupling_included": true, "bare_ionisation_energy_eV": 7.07, "bare_electron_affinity_eV": 4.55}, "film": {"formula": "BaCO3", "space_group": "Pnma", "lattice_lengths_A": [6.271, 5.323, 8.919], "face": "(001)", "cells_in_the_ending": 1, "outer_planes_before_relaxing": "BaO, O₂ at 0.9 Å, C₂ at 1.5 Å, O₂ at 2.1 Å", "on_the_relaxed_bare_face": "each element's outermost atom lies at a depth of 0.0 Å for O, 0.1 Å for Ba and 1.3 Å for C", "note": "The lattice lengths are the unstrained crystal's, and the bare levels the strained film's.", "hse06_gap_eV": 6.26, "r2scan_rvv10_gap_without_spin_orbit_coupling_eV": 4.91, "spin_orbit_coupling_included": true, "bare_ionisation_energy_eV": 5.43, "bare_electron_affinity_eV": -0.84}, "fit": "1 cell of BaCO₃(001) on 2 of ZnO(10-10), with [010] along [0001], in 33.6 Å² and 114 atoms; the film is strained by +3.1% and −2.3% in the plane and +0.1% along its normal", "values": {"valence_offset_eV": -1.7, "conduction_offset_eV": 2.04, "work_of_separation_J_per_m2": 1.11, "shortest_distance_across_A": 2.04, "interface_dipole_eV": -3.35, "alignment": "straddling (type I), with the lower conduction edge in ZnO and the higher valence edge in ZnO"}, "standard_errors": {}, "definitions": {"valence_offset_eV": "The film's valence edge less the substrate's.", "conduction_offset_eV": "The film's conduction edge less the substrate's.", "work_of_separation_J_per_m2": "The energy to part the interface into two relaxed slabs, with the film still strained.", "shortest_distance_across_A": "The shortest distance between an atom of the substrate and one of the film.", "interface_dipole_eV": "How far joining raises the film's levels against the substrate's, from where a common vacuum level puts them."}, "search": ["the learned potential PET-MAD, with D3's dispersion, relaxed 32 placings, and has a work of separation of 1.16 J/m² for this one", "ZnO ends, before relaxing and in one cell of its face, in ZnO, ZnO at 0.9 Å, ZnO at 2.8 Å", "BaCO₃ ends, before relaxing and in one cell of its face, in BaO, O₂ at 0.9 Å, C₂ at 1.5 Å, O₂ at 2.1 Å"], "other_endings": [], "bonding": "shortest distance across 2.04 Å (O–Zn, the film's atom first); contacts within 1.17 times their covalent radii and 0.7 Å of both atoms' shortest: O–Zn 5.9 per nm² at 2.04–2.18 Å, Ba–O 5.9 per nm² at 2.60–2.69 Å, Ba–Zn 3.0 per nm² at 3.11 Å", "structure": {"cell_A": [[0.0, 5.202, 0.0], [-6.464, 0.0, 0.0], [0.0, 0.0, 57.6]], "symbols": "Zn O Zn O Zn O Zn O Zn O Zn O Zn O Zn O Zn O Zn O Zn O Zn O Zn O Zn O Zn O Zn O Zn O Zn O Zn O Zn O Zn O Zn O Zn O Zn O Zn O Zn O Zn O Zn O Zn O Zn O Zn O Zn O Ba O O O C C O O O Ba Ba O O O C C O O O Ba Ba O O O C C O O O Ba Ba O O O C C O O O Ba Ba O O O C C O O O Ba", "substrate_atoms": 64, "positions_from_the_learned_potential_A": [[-1.62, 5.03, 7.61], [-1.62, 3.22, 7.28], [-0.0, 2.61, 8.09], [-0.01, 0.64, 8.21], [-0.0, 5.19, 10.12], [-0.0, 3.23, 10.04], [-1.62, 2.62, 10.96], [-1.62, 0.64, 10.99], [-1.62, 0.0, 12.85], [-1.62, 3.23, 12.85], [-0.0, 2.6, 13.78], [-0.0, 0.63, 13.78], [-0.0, 0.0, 15.64], [-0.0, 3.23, 15.64], [-1.62, 2.6, 16.58], [-1.62, 0.63, 16.58], [-1.62, 0.0, 18.44], [-1.62, 3.23, 18.44], [-0.0, 2.6, 19.38], [-0.0, 0.63, 19.38], [-0.0, 0.0, 21.24], [-0.0, 3.23, 21.24], [-1.62, 2.6, 22.18], [-1.62, 0.63, 22.18], [-1.66, 5.2, 24.04], [-1.61, 3.22, 24.05], [-3.23, 2.58, 24.99], [-3.24, 0.61, 25.0], [-0.0, 5.19, 26.66], [-6.44, 3.21, 26.87], [-1.6, 2.47, 27.66], [-1.58, 0.56, 27.68], [-4.86, 5.03, 7.61], [-4.85, 3.22, 7.28], [-3.23, 2.61, 8.09], [-3.24, 0.64, 8.21], [-3.23, 5.19, 10.12], [-3.23, 3.23, 10.04], [-4.85, 2.62, 10.96], [-4.85, 0.64, 10.99], [-4.85, 0.0, 12.85], [-4.85, 3.23, 12.85], [-3.23, 2.6, 13.78], [-3.23, 0.63, 13.78], [-3.23, 0.0, 15.64], [-3.23, 3.23, 15.64], [-4.85, 2.6, 16.58], [-4.85, 0.63, 16.58], [-4.85, 0.0, 18.44], [-4.85, 3.23, 18.44], [-3.23, 2.6, 19.38], [-3.23, 0.63, 19.38], [-3.23, 0.0, 21.24], [-3.23, 3.23, 21.24], [-4.85, 2.6, 22.18], [-4.85, 0.63, 22.18], [-4.81, 5.2, 24.03], [-4.83, 3.22, 24.04], [-6.45, 2.61, 24.97], [-0.0, 0.64, 24.85], [-3.27, 5.2, 26.94], [-3.2, 3.21, 26.87], [-4.79, 2.53, 27.77], [-4.94, 0.62, 27.68], [-3.33, 0.22, 50.23], [-4.29, 2.82, 50.32], [-1.36, 3.95, 49.44], [-1.39, 1.71, 49.45], [-4.48, 2.82, 49.05], [-1.32, 2.83, 48.82], [-4.53, 3.93, 48.39], [-4.55, 1.7, 48.4], [-1.19, 2.82, 47.53], [-0.18, 0.22, 47.41], [-3.45, 2.81, 45.98], [-2.41, 0.18, 45.82], [-5.81, 4.3, 45.05], [-5.37, 1.27, 45.03], [-2.36, 0.18, 44.53], [-5.59, 0.18, 44.39], [-2.58, 4.3, 43.87], [-2.13, 1.27, 43.89], [-5.63, 0.18, 43.09], [-0.21, 2.8, 42.95], [-3.4, 0.19, 41.5], [-4.45, 2.81, 41.36], [-1.04, 3.89, 40.59], [-1.48, 1.71, 40.56], [-4.49, 2.81, 40.07], [-1.27, 2.81, 39.93], [-4.27, 3.89, 39.4], [-4.72, 1.72, 39.43], [-1.22, 2.81, 38.63], [-0.17, 0.19, 38.49], [-3.45, 2.79, 37.04], [-2.4, 0.18, 36.9], [-5.81, 4.3, 36.13], [-5.37, 1.27, 36.1], [-2.36, 0.18, 35.6], [-5.59, 0.18, 35.46], [-2.58, 4.3, 34.94], [-2.13, 1.27, 34.97], [-5.64, 0.18, 34.17], [-0.23, 2.82, 33.96], [-3.39, 0.2, 32.64], [-5.0, 3.43, 31.8], [-1.68, 3.76, 31.62], [-1.32, 1.58, 31.68], [-4.74, 2.75, 30.72], [-1.42, 2.67, 31.0], [-4.63, 3.37, 29.6], [-4.6, 1.49, 30.79], [-1.17, 2.68, 29.74], [-0.1, 0.02, 29.77]], "relaxed_positions_A": [[-1.62, 5.03, 7.61], [-1.62, 3.22, 7.28], [-0.0, 2.61, 8.09], [-0.01, 0.64, 8.21], [-0.0, 5.19, 10.12], [-0.0, 3.23, 10.04], [-1.62, 2.62, 10.96], [-1.62, 0.64, 10.99], [-1.62, 0.0, 12.85], [-1.62, 3.23, 12.85], [0.0, 2.6, 13.78], [0.0, 0.63, 13.78], [0.0, 0.0, 15.64], [0.0, 3.23, 15.64], [-1.62, 2.6, 16.58], [-1.62, 0.63, 16.58], [-1.62, 0.0, 18.44], [-1.62, 3.23, 18.44], [0.0, 2.6, 19.38], [0.0, 0.63, 19.38], [0.0, 0.0, 21.24], [0.0, 3.23, 21.24], [-1.62, 2.6, 22.18], [-1.62, 0.63, 22.18], [-1.66, 5.19, 24.03], [-1.62, 3.22, 24.06], [-3.23, 2.58, 24.99], [-3.24, 0.61, 25.01], [-0.0, 5.18, 26.65], [-6.44, 3.21, 26.88], [-1.61, 2.46, 27.64], [-1.58, 0.54, 27.68], [-4.86, 5.03, 7.61], [-4.85, 3.22, 7.28], [-3.23, 2.61, 8.09], [-3.24, 0.64, 8.21], [-3.23, 5.19, 10.12], [-3.23, 3.23, 10.04], [-4.85, 2.62, 10.96], [-4.85, 0.64, 10.99], [-4.85, 0.0, 12.85], [-4.85, 3.23, 12.85], [-3.23, 2.6, 13.78], [-3.23, 0.63, 13.78], [-3.23, 0.0, 15.64], [-3.23, 3.23, 15.64], [-4.85, 2.6, 16.58], [-4.85, 0.63, 16.58], [-4.85, 0.0, 18.44], [-4.85, 3.23, 18.44], [-3.23, 2.6, 19.38], [-3.23, 0.63, 19.38], [-3.23, 0.0, 21.24], [-3.23, 3.23, 21.24], [-4.85, 2.6, 22.18], [-4.85, 0.63, 22.18], [-4.82, 5.2, 24.03], [-4.84, 3.22, 24.05], [-6.45, 2.6, 24.97], [-0.01, 0.64, 24.85], [-3.28, 5.18, 26.94], [-3.21, 3.2, 26.87], [-4.8, 2.51, 27.77], [-4.95, 0.61, 27.7], [-3.31, 0.21, 50.23], [-4.27, 2.82, 50.32], [-1.34, 3.95, 49.45], [-1.37, 1.71, 49.46], [-4.46, 2.82, 49.06], [-1.3, 2.82, 48.83], [-4.51, 3.93, 48.39], [-4.53, 1.7, 48.41], [-1.17, 2.82, 47.54], [-0.16, 0.22, 47.42], [-3.44, 2.81, 45.98], [-2.39, 0.18, 45.83], [-5.79, 4.29, 45.06], [-5.35, 1.27, 45.04], [-2.34, 0.18, 44.54], [-5.57, 0.18, 44.4], [-2.56, 4.3, 43.88], [-2.12, 1.27, 43.9], [-5.62, 0.18, 43.1], [-0.2, 2.79, 42.96], [-3.39, 0.19, 41.51], [-4.43, 2.81, 41.37], [-1.03, 3.89, 40.6], [-1.47, 1.71, 40.57], [-4.48, 2.8, 40.08], [-1.25, 2.8, 39.93], [-4.25, 3.89, 39.41], [-4.71, 1.71, 39.44], [-1.2, 2.81, 38.64], [-0.16, 0.19, 38.5], [-3.43, 2.79, 37.05], [-2.38, 0.18, 36.91], [-5.79, 4.29, 36.13], [-5.35, 1.27, 36.11], [-2.34, 0.18, 35.61], [-5.57, 0.18, 35.47], [-2.56, 4.3, 34.95], [-2.12, 1.27, 34.97], [-5.62, 0.18, 34.18], [-0.21, 2.82, 33.94], [-3.38, 0.19, 32.61], [-4.97, 3.41, 31.82], [-1.65, 3.74, 31.66], [-1.31, 1.56, 31.7], [-4.72, 2.73, 30.73], [-1.41, 2.65, 31.02], [-4.62, 3.37, 29.62], [-4.61, 1.47, 30.79], [-1.18, 2.67, 29.76], [-0.11, 0.01, 29.76]], "largest_force_eV_per_A": 0.013}, "run_times": ["structure search with the learned potential PET-MAD and D3 (114 atoms): 436 s on 16 vCPUs (AMD EPYC).", "r²SCAN+rVV10 potentials and edges of a bulk crystal in our DFT code, 2 runs (4 to 20 atoms): 4 to 6 s each on 16 vCPUs (AMD EPYC).", "HSE06 band edges of a bulk crystal in our DFT code, 2 runs (4 to 20 atoms): 8 to 13 s each on 16 vCPUs (AMD EPYC, Intel Xeon).", "r²SCAN+rVV10 relaxation of a slab in our DFT code, 3 runs (50 to 114 atoms): 28 to 336 s each on 16 vCPUs (AMD EPYC).", "r²SCAN+rVV10 single point of a slab in our DFT code, 3 runs (50 to 114 atoms): 34 to 94 s each on 16 vCPUs (AMD EPYC, Intel Xeon)."]}